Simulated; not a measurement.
{"material": "P4₂/mnm SnO₂(110) on Pnma AlO₂H(100)", "family": "junctions of semiconductors and insulators", "design": {"substrate": "AlO2H", "film": "SnO2", "fit": 1}, "method": "One abrupt interface between two stoichiometric slabs in vacuum, at 0 K, with the film strained to the substrate. Indices are on the axes of each space group's standard setting. Each crystal was relaxed beforehand in r²SCAN+rVV10 in VASP. The learned potential PET-MAD ranked its faces and endings, and with D3 chose the arrangement, and but for magnetic metals and some other magnets set the film's thinning and inner displacements and each slab's far face, which DFT holds as they are. r²SCAN+rVV10 in our DFT code (PAW, 480 eV, dipole correction) relaxed up to 6 Å on each side of the interface, and the same atoms of each slab alone, for up to three pairs of endings. The values are those of the pair with the highest work of separation less the cost of its two cuts, which is the potential's less what the bare slabs gain in DFT. Band edges are those of the unstrained bulk crystals in HSE06, plus any spin–orbit shift from r²SCAN in VASP, lined up by the atoms' potentials in each slab's middle, and followed to the interface along any field there.", "check_against_measurements": {"summary": "The valence offsets were compared with published measurements on 103 pairs, whatever face was measured, and the conduction offsets on 40, many of them derived from measured gaps. They were 0.91 and 0.93 eV off (root mean square). Half of the valence offsets were within 0.38 eV, but 19 missed by over 1 eV, and the worst by 3.9 eV. Sorted afterwards, those with a face that is said to be made neutral by a partly filled plane, or with a warning of a field, did no better than predicting no change, and those with a gap of over 6 eV were about 1.2 eV off. The work and the dipole are unchecked. About a fifth of the library was added after this comparison: most of its magnets, ordered alloys and semimetals, every crystal of over 24 atoms, and those with Pr, Nd or a noble gas.", "properties": {"valence offset": {"bar": "missed, with a mean error in a change of 0.92 eV, against a bar of 0.35 and 1.76 for predicting no change", "least_change_taken_as_resolved": "0.95 eV"}, "conduction offset": {"bar": "missed, with a mean error in a change of 0.70 eV, against a bar of 0.35 and 1.42 for predicting no change", "least_change_taken_as_resolved": "0.95 eV"}}}, "warnings": ["Nothing tests how far the two crystals would react in time, or whether this interface could be grown. Other faces, endings or oxygen contents can give very different values."], "substrate": {"formula": "AlO2H", "space_group": "Pnma", "lattice_lengths_A": [9.377, 2.834, 4.359], "face": "(100)", "cells_in_the_ending": 1, "outer_planes_before_relaxing": "O, H at 0.3 Å, Al at 0.8 Å, O at 1.4 Å", "on_the_relaxed_bare_face": "each element's outermost atom lies at a depth of 0.0 Å for H, 0.3 Å for O and 1.4 Å for Al", "hse06_gap_eV": 7.85, "r2scan_rvv10_gap_without_spin_orbit_coupling_eV": 6.74, "spin_orbit_coupling_included": false, "bare_ionisation_energy_eV": 7.88, "bare_electron_affinity_eV": 0.03}, "film": {"formula": "SnO2", "space_group": "P4_2/mnm", "lattice_lengths_A": [4.752, 4.752, 3.205], "face": "(110)", "cells_in_the_ending": 1, "outer_planes_before_relaxing": "O, Sn₂O₂ at 1.3 Å, O at 2.6 Å", "on_the_relaxed_bare_face": "each element's outermost atom lies at a depth of 0.0 Å for O and 1.2 Å for Sn", "note": "The lattice lengths are the unstrained crystal's, and the bare levels the strained film's.", "hse06_gap_eV": 2.85, "r2scan_rvv10_gap_without_spin_orbit_coupling_eV": 1.75, "spin_orbit_coupling_included": true, "bare_ionisation_energy_eV": 9.21, "bare_electron_affinity_eV": 6.36}, "fit": "3 cells of SnO₂(110) on 5 of AlO₂H(100), with [1-11] along [02-1], in 61.8 Å² and 268 atoms; the film is strained by −0.3% and −4.1% in the plane and +0.5% along its normal", "values": {"valence_offset_eV": 0.02, "conduction_offset_eV": -4.98, "work_of_separation_J_per_m2": 0.93, "shortest_distance_across_A": 1.49, "interface_dipole_eV": 1.35, "alignment": "between types I and II, as the two valence edges are nearly level"}, "standard_errors": {}, "definitions": {"valence_offset_eV": "The film's valence edge less the substrate's.", "conduction_offset_eV": "The film's conduction edge less the substrate's.", "work_of_separation_J_per_m2": "The energy to part the interface into two relaxed slabs, with the film still strained.", "shortest_distance_across_A": "The shortest distance between an atom of the substrate and one of the film.", "interface_dipole_eV": "How far joining raises the film's levels against the substrate's, from where a common vacuum level puts them."}, "search": ["the learned potential PET-MAD, with D3's dispersion, relaxed 32 placings, and has a work of separation of 0.92 J/m² for this one", "AlO₂H ends, before relaxing and in one cell of its face, in O, H at 0.3 Å, Al at 0.8 Å, O at 1.4 Å", "SnO₂ ends, before relaxing and in one cell of its face, in O, Sn₂O₂ at 1.3 Å, O at 2.6 Å"], "other_endings": [], "bonding": "shortest distance across 1.49 Å (O–H, the film's atom first); contacts within 1.17 times their covalent radii and 0.7 Å of both atoms' shortest: O–Al 3.2 per nm² at 1.93–1.95 Å, Sn–O 4.9 per nm² at 2.24–2.28 Å", "structure": {"cell_A": [[-5.668, 4.359, 0.0], [-2.834, -8.719, 0.0], [0.0, 0.0, 51.84]], "symbols": "O H Al O O Al H O O H Al O O Al H O O H Al O O Al H O O H Al O O Al H O O H Al O O Al H O O H Al O O Al H O O H Al O O Al H O O H Al O O Al H O O H Al O O Al H O O H Al O O Al H O O H Al O O Al H O O H Al O O Al H O O H Al O O Al H O O H Al O O Al H O O H Al O O Al H O O H Al O O Al H O O H Al O O Al H O O H Al O O Al H O O H Al O O Al H O O H Al O O Al H O O Sn Sn O O O O Sn Sn O O O O Sn Sn O O O O Sn Sn O O O O Sn Sn O O O O Sn Sn O O O O Sn Sn O O O O Sn Sn O O O O Sn Sn O O O O Sn Sn O O O O Sn Sn O O O O Sn Sn O O O O Sn Sn O O O O Sn Sn O O O O Sn Sn O O O O Sn Sn O O O O Sn Sn O O O O Sn Sn O O O", "substrate_atoms": 160, "positions_from_the_learned_potential_A": [[-4.96, -3.8, 6.67], [-4.96, -2.83, 6.64], [-3.54, -0.19, 7.68], [-4.96, -1.32, 8.09], [-3.54, -3.46, 9.12], [-4.96, -2.38, 9.59], [-3.54, -0.37, 10.12], [-3.54, -1.32, 10.44], [-4.96, -3.05, 11.46], [-4.96, -3.99, 11.8], [-3.54, -1.98, 12.3], [-4.96, -0.9, 12.81], [-3.54, -3.08, 13.79], [-4.96, -4.16, 14.3], [-3.54, -1.81, 14.8], [-3.54, -0.87, 15.14], [-4.96, -3.49, 16.15], [-4.96, -2.55, 16.49], [-3.54, -0.2, 16.99], [-4.96, -1.28, 17.5], [-3.54, -3.46, 18.48], [-4.96, -2.38, 18.99], [-3.54, -0.37, 19.49], [-3.54, -1.31, 19.83], [-4.96, -3.07, 20.84], [-4.93, -4.01, 21.16], [-3.54, -1.97, 21.66], [-5.0, -0.93, 22.11], [-3.53, -3.1, 23.16], [-4.96, -4.19, 23.66], [-3.71, -1.78, 24.06], [-3.64, -0.83, 24.32], [-4.96, 0.56, 6.67], [-4.96, 1.53, 6.64], [-6.38, -4.55, 7.68], [-4.96, 3.04, 8.09], [-3.54, 0.9, 9.12], [-4.96, 1.98, 9.59], [-6.38, -4.73, 10.12], [-6.38, -5.68, 10.44], [-4.96, 1.31, 11.46], [-4.96, 0.37, 11.8], [-3.54, 2.38, 12.3], [-4.96, 3.46, 12.81], [-3.54, 1.28, 13.79], [-4.96, 0.2, 14.3], [-3.54, 2.55, 14.8], [-6.38, -5.23, 15.14], [-4.96, 0.87, 16.15], [-4.96, 1.81, 16.49], [-6.38, -4.56, 16.99], [-4.96, 3.08, 17.5], [-3.54, 0.9, 18.48], [-4.96, 1.98, 18.99], [-6.38, -4.73, 19.49], [-6.38, -5.67, 19.83], [-4.94, 1.33, 20.81], [-5.0, 0.39, 21.1], [-3.54, 2.4, 21.71], [-4.92, 3.51, 22.18], [-3.56, 1.33, 23.22], [-4.96, 0.22, 23.49], [-3.49, 2.57, 24.21], [-6.26, -5.29, 24.76], [-2.12, -3.8, 6.67], [-2.12, -2.83, 6.64], [-0.71, -0.19, 7.68], [-2.13, -1.32, 8.09], [-6.38, 0.9, 9.12], [-2.13, -2.38, 9.59], [-0.71, -0.37, 10.12], [-0.71, -1.32, 10.44], [-2.13, -3.05, 11.46], [-2.13, -3.99, 11.8], [-0.71, -1.98, 12.3], [-2.13, -0.9, 12.81], [-6.38, 1.28, 13.79], [-2.13, -4.16, 14.3], [-0.71, -1.81, 14.8], [-0.71, -0.87, 15.14], [-2.13, -3.49, 16.15], [-2.13, -2.55, 16.49], [-0.71, -0.2, 16.99], [-2.13, -1.28, 17.5], [-6.38, 0.9, 18.48], [-2.13, -2.38, 18.99], [-0.71, -0.37, 19.49], [-0.71, -1.31, 19.83], [-2.15, -3.04, 20.8], [-2.11, -3.97, 21.11], [-0.69, -1.86, 21.65], [-2.15, -0.86, 22.16], [-6.37, 1.34, 23.0], [-2.07, -4.12, 23.57], [-6.22, 2.58, 24.02], [-0.62, -0.9, 24.46], [-2.12, 0.56, 6.67], [-2.12, 1.53, 6.64], [-3.54, -4.55, 7.68], [-4.96, -5.68, 8.09], [-3.54, -7.82, 9.12], [-4.96, -6.74, 9.59], [-3.54, -4.73, 10.12], [-3.54, -5.68, 10.44], [-2.13, 1.31, 11.46], [-2.13, 0.37, 11.8], [-3.54, -6.34, 12.3], [-4.96, -5.26, 12.81], [-3.54, -7.44, 13.79], [-2.13, 0.2, 14.3], [-3.54, -6.17, 14.8], [-3.54, -5.23, 15.14], [-2.13, 0.87, 16.15], [-4.96, -6.91, 16.49], [-3.54, -4.56, 16.99], [-4.96, -5.64, 17.5], [-3.54, -7.82, 18.48], [-4.96, -6.74, 18.99], [-3.54, -4.73, 19.49], [-3.54, -5.67, 19.83], [-2.13, 1.32, 20.87], [-2.16, 0.38, 21.25], [-3.54, -6.41, 21.77], [-4.93, -5.29, 22.24], [-3.58, -7.42, 23.29], [-2.1, 0.14, 23.81], [-3.44, -5.84, 24.78], [-3.5, -4.86, 24.8], [-7.79, -3.8, 6.67], [-7.79, -2.83, 6.64], [-6.38, -0.19, 7.68], [-2.13, -5.68, 8.09], [-6.38, -3.46, 9.12], [-7.79, -2.38, 9.59], [-6.38, -0.37, 10.12], [-6.38, -1.32, 10.44], [-7.79, -3.05, 11.46], [-7.79, -3.99, 11.8], [-6.38, -1.98, 12.3], [-2.13, -5.26, 12.81], [-6.38, -3.08, 13.79], [-7.79, -4.16, 14.3], [-6.38, -1.81, 14.8], [-6.38, -0.87, 15.14], [-7.79, -3.49, 16.15], [-7.79, -2.55, 16.49], [-6.38, -0.2, 16.99], [-2.13, -5.64, 17.5], [-6.38, -3.46, 18.48], [-7.79, -2.38, 18.99], [-6.38, -0.37, 19.49], [-6.38, -1.31, 19.83], [-7.79, -3.07, 20.89], [-7.77, -4.02, 21.31], [-6.4, -2.05, 21.75], [-2.13, -5.31, 22.25], [-6.35, -3.14, 23.25], [-7.81, -4.03, 23.95], [-5.96, -1.13, 25.06], [-6.33, -0.26, 24.62], [-3.67, -4.34, 45.2], [-7.86, -3.04, 43.72], [-5.01, -5.23, 44.04], [-0.22, -0.51, 43.74], [-4.12, -7.09, 44.25], [-3.52, -4.66, 42.58], [-7.9, -2.96, 41.74], [-3.6, 2.74, 40.53], [-0.77, 0.58, 40.42], [-4.46, -6.35, 40.39], [-5.59, 3.16, 40.55], [-7.85, -3.06, 39.16], [-3.6, 2.75, 38.42], [-7.85, -3.06, 37.1], [-5.02, 2.02, 37.1], [-0.2, -0.55, 37.1], [-4.16, -7.03, 37.1], [-3.6, 2.75, 35.78], [-7.85, -3.06, 35.04], [-3.6, 2.75, 33.72], [-0.77, 0.57, 33.72], [-4.46, -6.36, 33.72], [-5.57, 3.14, 33.72], [-7.85, -3.06, 32.4], [-3.6, 2.75, 31.67], [-7.86, -3.07, 30.39], [-5.0, 2.03, 30.38], [-0.22, -0.55, 30.33], [-4.17, -7.03, 30.32], [-3.6, 2.66, 29.01], [-7.9, -3.08, 28.35], [-3.55, 2.72, 26.92], [-0.77, 0.57, 26.99], [-4.38, -6.28, 27.08], [-5.55, 3.12, 27.06], [-7.83, -3.15, 25.67], [-6.51, -5.8, 45.2], [-2.19, -0.13, 43.72], [-5.01, 2.03, 44.04], [-3.05, -1.96, 43.74], [-4.12, 0.18, 44.25], [-3.52, 2.61, 42.58], [-2.23, -0.06, 41.74], [-6.43, 1.29, 40.53], [-3.61, -0.87, 40.42], [-4.46, 0.91, 40.39], [-2.75, -2.65, 40.55], [-2.18, -0.15, 39.16], [-6.43, 1.3, 38.42], [-2.18, -0.16, 37.1], [-2.18, -3.79, 37.1], [-3.04, -2.0, 37.1], [-4.16, 0.24, 37.1], [-6.43, 1.3, 35.78], [-2.18, -0.16, 35.04], [-6.43, 1.3, 33.72], [-3.6, -0.88, 33.72], [-4.46, 0.9, 33.72], [-2.74, -2.67, 33.72], [-2.18, -0.15, 32.4], [-6.43, 1.3, 31.67], [-2.2, -0.16, 30.3], [-2.18, -3.8, 30.42], [-3.03, -2.0, 30.39], [-4.17, 0.24, 30.37], [-6.44, 1.3, 29.09], [-2.26, -0.24, 28.2], [-6.43, 1.3, 27.13], [-3.63, -0.87, 26.65], [-4.57, 0.93, 26.59], [-2.63, -2.66, 26.53], [-2.28, 0.46, 25.69], [-6.51, 1.47, 45.2], [-5.02, -1.58, 43.72], [-2.18, -3.78, 44.04], [-5.89, -3.41, 43.74], [-6.95, -1.28, 44.25], [-6.35, 1.15, 42.58], [-5.07, -1.51, 41.74], [-3.6, -4.52, 40.53], [-6.44, -2.32, 40.42], [-1.63, -4.9, 40.39], [-5.59, -4.11, 40.55], [-5.02, -1.61, 39.16], [-3.6, -4.52, 38.42], [-5.02, -1.61, 37.1], [-5.02, -5.24, 37.1], [-5.87, -3.46, 37.1], [-6.99, -1.22, 37.1], [-3.6, -4.51, 35.78], [-5.02, -1.61, 35.04], [-3.6, -4.52, 33.72], [-6.43, -2.34, 33.72], [-1.62, -4.91, 33.72], [-5.57, -4.12, 33.72], [-5.02, -1.61, 32.4], [-3.6, -4.52, 31.67], [-5.0, -1.61, 30.33], [-5.03, -5.25, 30.32], [-5.88, -3.46, 30.31], [-6.99, -1.22, 30.31], [-3.59, -4.42, 29.07], [-4.93, -1.55, 28.26], [-3.6, -4.44, 27.04], [-6.47, -2.39, 27.11], [-1.64, -4.9, 27.12], [-5.58, -4.17, 27.17], [-5.1, -2.02, 25.75]], "relaxed_positions_A": [[-4.96, -3.8, 6.67], [-4.96, -2.83, 6.64], [-3.54, -0.19, 7.68], [-4.96, -1.32, 8.09], [-3.54, -3.46, 9.12], [-4.96, -2.38, 9.59], [-3.54, -0.37, 10.12], [-3.54, -1.32, 10.44], [-4.96, -3.05, 11.46], [-4.96, -3.99, 11.8], [-3.54, -1.98, 12.3], [-4.96, -0.9, 12.81], [-3.54, -3.08, 13.79], [-4.96, -4.16, 14.3], [-3.54, -1.81, 14.8], [-3.54, -0.87, 15.14], [-4.96, -3.49, 16.15], [-4.96, -2.55, 16.49], [-3.54, -0.2, 16.99], [-4.96, -1.28, 17.5], [-3.54, -3.46, 18.48], [-4.96, -2.38, 18.99], [-3.54, -0.37, 19.49], [-3.54, -1.31, 19.83], [-4.97, -3.07, 20.84], [-4.94, -4.02, 21.14], [-3.54, -1.98, 21.65], [-5.0, -0.94, 22.13], [-3.53, -3.11, 23.16], [-4.96, -4.18, 23.66], [-3.72, -1.79, 24.06], [-3.66, -0.85, 24.34], [-4.96, 0.56, 6.67], [-4.96, 1.53, 6.64], [-6.38, -4.55, 7.68], [-4.96, 3.04, 8.09], [-3.54, 0.9, 9.12], [-4.96, 1.98, 9.59], [-6.38, -4.73, 10.12], [-6.38, -5.68, 10.44], [-4.96, 1.31, 11.46], [-4.96, 0.37, 11.8], [-3.54, 2.38, 12.3], [-4.96, 3.46, 12.81], [-3.54, 1.28, 13.79], [-4.96, 0.2, 14.3], [-3.54, 2.55, 14.8], [-6.38, -5.23, 15.14], [-4.96, 0.87, 16.15], [-4.96, 1.81, 16.49], [-6.38, -4.56, 16.99], [-4.96, 3.08, 17.5], [-3.54, 0.9, 18.48], [-4.96, 1.98, 18.99], [-6.38, -4.73, 19.49], [-6.38, -5.67, 19.83], [-4.94, 1.34, 20.82], [-5.0, 0.39, 21.08], [-3.54, 2.41, 21.7], [-4.92, 3.5, 22.2], [-3.56, 1.32, 23.22], [-4.97, 0.22, 23.49], [-3.48, 2.55, 24.22], [-6.27, -5.32, 24.77], [-2.12, -3.8, 6.67], [-2.12, -2.83, 6.64], [-0.71, -0.19, 7.68], [-2.13, -1.32, 8.09], [-6.38, 0.9, 9.12], [-2.13, -2.38, 9.59], [-0.71, -0.37, 10.12], [-0.71, -1.32, 10.44], [-2.13, -3.05, 11.46], [-2.13, -3.99, 11.8], [-0.71, -1.98, 12.3], [-2.13, -0.9, 12.81], [-6.38, 1.28, 13.79], [-2.13, -4.16, 14.3], [-0.71, -1.81, 14.8], [-0.71, -0.87, 15.14], [-2.13, -3.49, 16.15], [-2.13, -2.55, 16.49], [-0.71, -0.2, 16.99], [-2.13, -1.28, 17.5], [-6.38, 0.9, 18.48], [-2.13, -2.38, 18.99], [-0.71, -0.37, 19.49], [-0.71, -1.31, 19.83], [-2.14, -3.04, 20.81], [-2.11, -3.98, 21.09], [-0.69, -1.87, 21.65], [-2.15, -0.88, 22.17], [-6.38, 1.32, 23.01], [-2.07, -4.13, 23.57], [-6.24, 2.58, 24.03], [-0.64, -0.91, 24.47], [-2.12, 0.56, 6.67], [-2.12, 1.53, 6.64], [-3.54, -4.55, 7.68], [-4.96, -5.68, 8.09], [-3.54, -7.82, 9.12], [-4.96, -6.74, 9.59], [-3.54, -4.73, 10.12], [-3.54, -5.68, 10.44], [-2.13, 1.31, 11.46], [-2.13, 0.37, 11.8], [-3.54, -6.34, 12.3], [-4.96, -5.26, 12.81], [-3.54, -7.44, 13.79], [-2.13, 0.2, 14.3], [-3.54, -6.17, 14.8], [-3.54, -5.23, 15.14], [-2.13, 0.87, 16.15], [-4.96, -6.91, 16.49], [-3.54, -4.56, 16.99], [-4.96, -5.64, 17.5], [-3.54, -7.82, 18.48], [-4.96, -6.74, 18.99], [-3.54, -4.73, 19.49], [-3.54, -5.67, 19.83], [-2.13, 1.32, 20.87], [-2.15, 0.37, 21.23], [-3.54, -6.41, 21.76], [-4.93, -5.29, 22.25], [-3.59, -7.44, 23.28], [-2.11, 0.13, 23.8], [-3.46, -5.88, 24.73], [-3.51, -4.89, 24.8], [-7.79, -3.8, 6.67], [-7.79, -2.83, 6.64], [-6.38, -0.19, 7.68], [-2.13, -5.68, 8.09], [-6.38, -3.46, 9.12], [-7.79, -2.38, 9.59], [-6.38, -0.37, 10.12], [-6.38, -1.32, 10.44], [-7.79, -3.05, 11.46], [-7.79, -3.99, 11.8], [-6.38, -1.98, 12.3], [-2.13, -5.26, 12.81], [-6.38, -3.08, 13.79], [-7.79, -4.16, 14.3], [-6.38, -1.81, 14.8], [-6.38, -0.87, 15.14], [-7.79, -3.49, 16.15], [-7.79, -2.55, 16.49], [-6.38, -0.2, 16.99], [-2.13, -5.64, 17.5], [-6.38, -3.46, 18.48], [-7.79, -2.38, 18.99], [-6.38, -0.37, 19.49], [-6.38, -1.31, 19.83], [-7.8, -3.08, 20.89], [-7.78, -4.03, 21.28], [-6.4, -2.06, 21.74], [-2.12, -5.33, 22.26], [-6.36, -3.16, 23.25], [-7.82, -4.07, 23.91], [-6.0, -1.14, 25.04], [-6.33, -0.26, 24.65], [-3.67, -4.38, 45.19], [-7.85, -3.07, 43.71], [-5.0, -5.27, 44.03], [-0.21, -0.54, 43.73], [-4.11, -7.12, 44.24], [-3.51, -4.69, 42.57], [-7.89, -3.0, 41.73], [-3.59, 2.71, 40.52], [-0.77, 0.55, 40.41], [-4.45, -6.39, 40.38], [-5.58, 3.12, 40.54], [-7.84, -3.1, 39.14], [-3.59, 2.72, 38.41], [-7.84, -3.1, 37.09], [-5.01, 1.99, 37.09], [-0.2, -0.58, 37.09], [-4.15, -7.06, 37.09], [-3.59, 2.72, 35.77], [-7.84, -3.1, 35.03], [-3.59, 2.72, 33.71], [-0.76, 0.54, 33.71], [-4.45, -6.4, 33.71], [-5.57, 3.11, 33.71], [-7.84, -3.1, 32.39], [-3.59, 2.72, 31.66], [-7.85, -3.1, 30.37], [-4.99, 2.0, 30.36], [-0.21, -0.59, 30.33], [-4.17, -7.06, 30.32], [-3.58, 2.6, 28.99], [-7.88, -3.13, 28.34], [-3.52, 2.67, 26.89], [-0.75, 0.53, 26.97], [-4.36, -6.32, 27.12], [-5.53, 3.08, 27.07], [-7.82, -3.18, 25.66], [-6.5, -5.83, 45.19], [-2.18, -0.16, 43.71], [-5.0, 2.0, 44.03], [-3.05, -2.0, 43.73], [-4.11, 0.14, 44.24], [-3.51, 2.57, 42.57], [-2.22, -0.09, 41.73], [-6.43, 1.26, 40.52], [-3.6, -0.9, 40.41], [-4.45, 0.88, 40.38], [-2.74, -2.69, 40.54], [-2.18, -0.19, 39.14], [-6.42, 1.26, 38.41], [-2.17, -0.19, 37.09], [-2.17, -3.82, 37.09], [-3.03, -2.04, 37.09], [-4.15, 0.2, 37.09], [-6.43, 1.26, 35.77], [-2.17, -0.19, 35.03], [-6.42, 1.26, 33.71], [-3.59, -0.92, 33.71], [-4.45, 0.87, 33.71], [-2.73, -2.7, 33.71], [-2.18, -0.19, 32.39], [-6.42, 1.26, 31.66], [-2.19, -0.2, 30.28], [-2.17, -3.83, 30.4], [-3.02, -2.04, 30.38], [-4.16, 0.21, 30.36], [-6.44, 1.27, 29.08], [-2.24, -0.3, 28.19], [-6.42, 1.26, 27.12], [-3.62, -0.91, 26.63], [-4.56, 0.88, 26.61], [-2.61, -2.7, 26.51], [-2.28, 0.48, 25.69], [-6.5, 1.43, 45.19], [-5.02, -1.62, 43.71], [-2.17, -3.81, 44.03], [-5.88, -3.45, 43.73], [-6.94, -1.31, 44.24], [-6.34, 1.12, 42.57], [-5.06, -1.55, 41.73], [-3.59, -4.56, 40.52], [-6.43, -2.36, 40.41], [-1.62, -4.94, 40.38], [-5.58, -4.14, 40.54], [-5.01, -1.64, 39.14], [-3.59, -4.55, 38.41], [-5.01, -1.64, 37.09], [-5.01, -5.28, 37.09], [-5.86, -3.49, 37.09], [-6.98, -1.25, 37.09], [-3.59, -4.55, 35.77], [-5.01, -1.64, 35.03], [-3.59, -4.55, 33.71], [-6.43, -2.37, 33.71], [-1.61, -4.94, 33.71], [-5.57, -4.16, 33.71], [-5.01, -1.64, 32.39], [-3.59, -4.55, 31.66], [-4.99, -1.65, 30.31], [-5.02, -5.28, 30.29], [-5.87, -3.5, 30.32], [-6.98, -1.25, 30.32], [-3.58, -4.44, 29.05], [-4.93, -1.59, 28.26], [-3.6, -4.48, 27.02], [-6.46, -2.43, 27.09], [-1.63, -4.94, 27.13], [-5.57, -4.22, 27.19], [-5.08, -2.08, 25.73]], "largest_force_eV_per_A": 0.224}, "run_times": ["structure search with the learned potential PET-MAD and D3 (268 atoms): 949 s on 16 vCPUs (AMD EPYC).", "r²SCAN+rVV10 potentials and edges of a bulk crystal in our DFT code, 2 runs (6 to 16 atoms): 6 to 8 s each on 16 vCPUs (AMD EPYC, Intel Xeon).", "HSE06 band edges of a bulk crystal in our DFT code, 2 runs (6 to 16 atoms): 5 s each on 16 vCPUs (AMD EPYC).", "r²SCAN+rVV10 relaxation of a slab in our DFT code, 3 runs (108 to 268 atoms): 177 to 1,337 s each on 16 vCPUs (Intel Xeon).", "r²SCAN+rVV10 single point of a slab in our DFT code, 3 runs (108 to 268 atoms): 109 to 659 s each on 16 vCPUs (Intel Xeon)."]}